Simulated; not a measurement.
{"formula": "CaSc3Pd4", "space_group": "P4/mmm", "property": "plasma frequency and Fermi velocity", "method": {"name": "r²SCAN", "program": "The DFT code and BoltzTraP2 26.3.1", "known_error": "In our tests on 28 metals, its plasma frequencies missed the measured ones by 13% in the median and were mostly too high, most of all in the magnets Fe and FeSn, at 1.7 and 2.6 times the measured."}, "notes": ["BoltzTraP2 interpolated the bands from 360 irreducible k-points. The sums over the Fermi surface are at 300 K, without spin–orbit coupling. The plasma frequency is Drude's, unscreened. All electrons are taken to have one mean free path λ, which isn't calculated. Correlations that make electrons heavier are left out."], "values": {"plasma_frequency_eV": 5.26, "rms_fermi_velocity_1e5_m_per_s": 6.09, "resistivity_times_mean_free_path_1e-16_ohm_m2": 11.5, "lowest_plasma_frequency_eV": 4.5, "highest_plasma_frequency_eV": 5.6, "resistivity_times_mean_free_path_along_best_axis_1e-16_ohm_m2": 10.3, "resistivity_times_mean_free_path_along_worst_axis_1e-16_ohm_m2": 15.3}, "structure": {"cell": {"a": 3.325, "c": 13.632}, "sites": [["Ca", "1a", 0, 0, 0], ["Sc", "1b", 0, 0, 0.5], ["Sc", "2g", 0, 0, 0.2594], ["Pd", "2h", 0.5, 0.5, 0.1538], ["Pd", "2h", 0.5, 0.5, 0.3838]], "relaxed_in": "r²SCAN", "starting_structure": "a guess, made by putting other elements into another crystal's structure, and relaxing or resizing it with learned potentials"}, "ground_state": {"method": "r²SCAN", "program": "dft", "energy_above_hull_meV_per_atom": 0, "magnetic_order": "none"}, "notes_on_the_results": {"notes": ["The plasma frequency is 5.60 eV in the ab plane and 4.50 along c, with a root mean square of 5.26. On their own k-mesh, these sums have 0.54 states per eV and atom at the Fermi level.", "The resistivity times λ is 10.3 × 10⁻¹⁶ Ω m² in the ab plane and 15.3 along c, with a harmonic mean of 11.5."]}, "run_times": {"this_property": ["r²SCAN single point with band energies, 2 runs (8 atoms, 288 k-points): 19 s (bands at 63 k-points) and 22 s (bands at 144 k-points) on 4 vCPUs (AMD EPYC).", "r²SCAN single point with band energies, 3 runs (8 atoms, 288 k-points): from 8 s (bands at 360 k-points) to 14 s (bands at 320 k-points) on 16 vCPUs (AMD EPYC), summing to 33 s.", "BoltzTraP2, band interpolation and Boltzmann transport, 3 runs (8 atoms, 6 bands): from 9 s (63 irreducible k-points) to 10 s (360 irreducible k-points) on 4 vCPUs (AMD EPYC), summing to 28 s.", "Together these used 13 vCPU-minutes."]}}